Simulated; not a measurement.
{"material": "Fd-3m Ge(100) on P-4m2 HgCdTe₂(001) [zincblende (100)]", "family": "junctions of semiconductors and insulators", "design": {"substrate": "HgCdTe2", "film": "Ge", "fit": 1}, "method": "One abrupt interface between two stoichiometric slabs in vacuum, at 0 K, with the film strained to the substrate. Indices are on the axes of each space group's standard setting. Each crystal was relaxed beforehand in r²SCAN+rVV10 in VASP. The learned potential PET-MAD ranked its faces and endings, and with D3 chose the arrangement, and but for magnetic metals and some other magnets set the film's thinning and inner displacements and each slab's far face, which DFT holds as they are. r²SCAN+rVV10 in our DFT code (PAW, 480 eV, dipole correction) relaxed up to 6 Å on each side of the interface, and the same atoms of each slab alone, for up to three pairs of endings. The values are those of the pair with the highest work of separation less the cost of its two cuts, which is the potential's less what the bare slabs gain in DFT. Band edges are those of the unstrained bulk crystals in HSE06, plus any spin–orbit shift from r²SCAN in VASP, lined up by the atoms' potentials in each slab's middle, and followed to the interface along any field there.", "check_against_measurements": {"summary": "The valence offsets were compared with published measurements on 103 pairs, whatever face was measured, and the conduction offsets on 40, many of them derived from measured gaps. They were 0.91 and 0.93 eV off (root mean square). Half of the valence offsets were within 0.38 eV, but 19 missed by over 1 eV, and the worst by 3.9 eV. Sorted afterwards, those with a face that is said to be made neutral by a partly filled plane, or with a warning of a field, did no better than predicting no change, and those with a gap of over 6 eV were about 1.2 eV off. The work and the dipole are unchecked. About a fifth of the library was added after this comparison: most of its magnets, ordered alloys and semimetals, every crystal of over 24 atoms, and those with Pr, Nd or a noble gas.", "properties": {"valence offset": {"bar": "missed, with a mean error in a change of 0.92 eV, against a bar of 0.35 and 1.76 for predicting no change", "least_change_taken_as_resolved": "0.95 eV"}, "conduction offset": {"bar": "missed, with a mean error in a change of 0.70 eV, against a bar of 0.35 and 1.42 for predicting no change", "least_change_taken_as_resolved": "0.95 eV"}}}, "warnings": ["Spin–orbit coupling may close or invert HgCdTe₂'s gap, which these edges don't allow for, so they may be out by a few tenths of an eV.", "Under this face, HgCdTe₂'s ordered cell has planes with unlike shares of Hg and Cd, where a random alloy's are alike. So its bare levels and the values belong to this ordering and ending, and needn't be the alloy's.", "HgCdTe₂ is a small ordered cell, which stands for a crystal whose mixed atoms are usually disordered. Its gap and band edges may differ from a random one's by a few tenths of an eV.", "Nothing tests how far the two crystals would react in time, or whether this interface could be grown. Other faces, endings or oxygen contents can give very different values."], "caution": "Some of these results are doubtful; see the notes after them.", "substrate": {"formula": "HgCdTe2", "space_group": "P-4m2", "lattice_lengths_A": [4.609, 4.609, 6.555], "face": "(001)", "cells_in_the_ending": 2, "outer_planes_before_relaxing": "Hg, Te₂ at 1.6 Å", "on_the_relaxed_bare_face": "each element's outermost atom lies at a depth of 0.0 Å for Hg, 0.1 Å for Te and 1.8 Å for Cd", "hse06_gap_eV": 0.43, "r2scan_rvv10_gap_without_spin_orbit_coupling_eV": 0.29, "spin_orbit_coupling_included": true, "bare_ionisation_energy_eV": 5.07, "bare_electron_affinity_eV": 4.63}, "film": {"formula": "Ge", "space_group": "Fd-3m", "lattice_lengths_A": [5.658, 5.658, 5.658], "face": "(100)", "cells_in_the_ending": 1, "outer_planes_before_relaxing": "Ge, Ge at 1.4 Å, Ge at 2.8 Å", "note": "The lattice lengths are the unstrained crystal's, and the bare levels the strained film's.", "hse06_gap_eV": 0.67, "r2scan_rvv10_gap_without_spin_orbit_coupling_eV": 0.44, "spin_orbit_coupling_included": true, "bare_ionisation_energy_eV": 4.54, "bare_electron_affinity_eV": 3.87}, "fit": "5 cells of Ge(100) on 4 of HgCdTe₂(001), with [031] along [010], in 85.0 Å² and 154 atoms; the film is strained by +3.0% and +3.0% in the plane and −2.8% along its normal", "values": {"valence_offset_eV": 0.7, "conduction_offset_eV": 0.94, "work_of_separation_J_per_m2": 0.73, "shortest_distance_across_A": 2.54, "interface_dipole_eV": 0.17, "alignment": "a broken gap (type III), with the lower conduction edge in HgCdTe₂ and the higher valence edge in Ge"}, "standard_errors": {"valence_offset_eV": 0.2, "conduction_offset_eV": 0.2, "interface_dipole_eV": 0.2}, "definitions": {"valence_offset_eV": "The film's valence edge less the substrate's.", "conduction_offset_eV": "The film's conduction edge less the substrate's.", "work_of_separation_J_per_m2": "The energy to part the interface into two relaxed slabs, with the film still strained.", "shortest_distance_across_A": "The shortest distance between an atom of the substrate and one of the film.", "interface_dipole_eV": "How far joining raises the film's levels against the substrate's, from where a common vacuum level puts them.", "standard_errors": "Rough allowances for tied endings, a field in a slab, charge in r²SCAN's bands or a semimetal's gap on the k-mesh. They aren't statistical, and leave out the method's own error."}, "search": ["the learned potential PET-MAD, with D3's dispersion, relaxed 32 placings, and has a work of separation of 0.77 J/m² for this one", "HgCdTe₂(001) is made neutral by a partly filled outer plane, and ends, before relaxing and in 2 cells of its face, in Hg, Te₂ at 1.6 Å", "Ge ends, before relaxing and in one cell of its face, in Ge, Ge at 1.4 Å, Ge at 2.8 Å", "HgCdTe₂'s indices are on its ordered cell's axes, and its (001) is the (100) face of its parent zincblende", "the far face of Ge, away from the interface, is capped with hydrogen, which the count of atoms includes"], "other_endings": [], "bonding": "shortest distance across 2.54 Å (Ge–Hg, the film's atom first); contacts within 1.17 times their covalent radii and 0.7 Å of both atoms' shortest: Ge–Hg 3.5 per nm² at 2.54–2.64 Å, Ge–Te 3.5 per nm² at 2.75–2.79 Å", "structure": {"cell_A": [[0.0, 9.218, 0.0], [-9.218, 0.0, 0.0], [0.0, 0.0, 60.48]], "symbols": "Hg Te Te Cd Cd Te Te Hg Hg Te Te Cd Cd Te Te Hg Hg Te Te Cd Cd Te Te Hg Hg Te Te Cd Cd Te Te Hg Hg Te Te Cd Cd Te Te Hg Hg Te Te Cd Cd Te Te Hg Hg Te Te Cd Cd Te Te Hg Hg Te Te Cd Cd Te Te Hg Ge Ge Ge Ge Ge Ge Ge Ge Ge Ge Ge Ge Ge Ge Ge Ge H H Ge Ge Ge Ge Ge Ge Ge Ge Ge Ge Ge Ge Ge Ge Ge Ge H H Ge Ge Ge Ge Ge Ge Ge Ge Ge Ge Ge Ge Ge Ge Ge Ge H H Ge Ge Ge Ge Ge Ge Ge Ge Ge Ge Ge Ge Ge Ge Ge Ge H H Ge Ge Ge Ge Ge Ge Ge Ge Ge Ge Ge Ge Ge Ge Ge Ge H H", "substrate_atoms": 64, "positions_from_the_learned_potential_A": [[-9.22, 0.0, 6.65], [-9.22, 6.58, 6.76], [-0.0, 2.63, 6.77], [-6.91, 2.3, 8.46], [-6.92, 6.9, 8.46], [-6.9, 4.6, 10.1], [-2.32, 4.6, 10.1], [0.0, 0.0, 11.74], [0.0, 4.61, 11.74], [-0.0, 6.91, 13.39], [0.0, 2.3, 13.39], [-6.91, 2.3, 15.02], [-6.91, 6.91, 15.02], [-6.91, 4.61, 16.65], [-2.3, 4.61, 16.65], [0.0, 0.0, 18.3], [0.0, 4.61, 18.3], [-0.0, 6.91, 19.95], [0.0, 2.3, 19.95], [-6.91, 2.3, 21.58], [-6.91, 6.91, 21.58], [-6.91, 4.61, 23.21], [-2.3, 4.61, 23.21], [0.0, 0.0, 24.85], [0.0, 4.61, 24.85], [-9.19, 6.91, 26.54], [-9.05, 2.31, 26.55], [-6.84, 2.58, 28.32], [-6.87, 7.1, 28.12], [-6.82, 4.94, 29.95], [-2.87, 4.5, 29.62], [-0.42, 5.16, 30.92], [-4.61, 4.61, 6.65], [-4.61, 1.98, 6.76], [-4.61, 7.24, 6.77], [-2.3, 6.91, 8.46], [-2.31, 2.3, 8.46], [-2.29, 9.21, 10.1], [-6.93, 9.21, 10.1], [-4.61, 4.61, 11.74], [-4.61, 0.0, 11.74], [-4.61, 2.3, 13.39], [-4.61, 6.91, 13.39], [-2.3, 6.91, 15.02], [-2.3, 2.3, 15.02], [-2.3, 0.0, 16.65], [-6.91, 0.0, 16.65], [-4.61, 4.61, 18.3], [-4.61, 0.0, 18.3], [-4.61, 2.3, 19.95], [-4.61, 6.91, 19.95], [-2.3, 6.91, 21.58], [-2.3, 2.3, 21.58], [-2.3, 0.0, 23.21], [-6.91, 0.0, 23.21], [-4.61, 4.61, 24.85], [-4.61, 0.0, 24.85], [-4.64, 2.28, 26.55], [-4.63, 6.95, 26.48], [-2.33, 6.74, 28.07], [-2.19, 2.47, 27.93], [-1.9, 8.92, 29.86], [-7.01, 0.19, 29.92], [-4.31, 0.91, 30.47], [-4.77, 3.76, 52.88], [-6.61, 2.83, 51.55], [-5.69, 0.99, 50.17], [-3.85, 1.91, 48.79], [-4.78, 3.75, 47.41], [-2.93, 4.68, 46.04], [-2.01, 2.83, 44.66], [-3.85, 1.91, 43.29], [-4.78, 3.75, 41.91], [-6.62, 2.83, 40.54], [-5.7, 0.99, 39.16], [-3.85, 1.91, 37.79], [-4.69, 3.8, 36.44], [-6.62, 2.83, 35.29], [-5.72, 1.16, 33.75], [-4.19, 2.57, 32.39], [-4.24, 2.68, 53.83], [-5.31, 4.84, 53.81], [-1.08, 5.6, 52.88], [-2.92, 4.67, 51.55], [-2.0, 2.83, 50.17], [-0.16, 3.76, 48.79], [-1.09, 5.6, 47.41], [-8.46, 6.52, 46.04], [-7.54, 4.68, 44.66], [-0.17, 3.75, 43.29], [-1.09, 5.6, 41.91], [-2.93, 4.68, 40.54], [-2.01, 2.83, 39.16], [-0.17, 3.75, 37.79], [-1.03, 5.64, 36.37], [-2.87, 4.76, 34.95], [-2.01, 2.82, 33.64], [-9.09, 3.13, 32.41], [-0.55, 4.53, 53.83], [-1.63, 6.68, 53.81], [-2.93, 0.07, 52.88], [-4.77, 8.36, 51.55], [-3.85, 6.52, 50.17], [-2.01, 7.44, 48.79], [-2.93, 0.07, 47.41], [-1.09, 0.99, 46.04], [-0.17, 8.36, 44.66], [-2.01, 7.44, 43.29], [-2.93, 0.07, 41.91], [-4.78, 8.36, 40.54], [-3.85, 6.52, 39.16], [-2.01, 7.44, 37.79], [-3.01, 0.01, 36.39], [-4.79, 8.33, 34.85], [-3.77, 6.52, 33.32], [-1.64, 7.24, 31.98], [-2.4, 8.21, 53.83], [-3.47, 1.15, 53.81], [-8.46, 1.91, 52.88], [-1.08, 0.99, 51.55], [-0.16, 8.36, 50.17], [-7.54, 0.07, 48.79], [-8.46, 1.91, 47.41], [-6.62, 2.83, 46.04], [-5.7, 0.99, 44.66], [-7.54, 0.07, 43.29], [-8.46, 1.91, 41.91], [-1.09, 0.99, 40.54], [-0.17, 8.36, 39.16], [-7.54, 0.07, 37.79], [-8.54, 1.87, 36.46], [-1.19, 0.95, 35.05], [-0.17, 8.44, 33.56], [-7.84, 0.87, 32.45], [-7.93, 0.84, 53.83], [-9.0, 2.99, 53.81], [-6.61, 7.44, 52.88], [-8.46, 6.52, 51.55], [-7.53, 4.67, 50.17], [-5.69, 5.6, 48.79], [-6.62, 7.44, 47.41], [-4.78, 8.36, 46.04], [-3.85, 6.52, 44.66], [-5.7, 5.6, 43.29], [-6.62, 7.44, 41.91], [-8.46, 6.52, 40.54], [-7.54, 4.68, 39.16], [-5.7, 5.6, 37.79], [-6.59, 7.44, 36.35], [-8.42, 6.55, 34.93], [-7.52, 4.5, 33.78], [-5.46, 4.79, 32.37], [-6.08, 6.37, 53.83], [-7.16, 8.52, 53.81]], "relaxed_positions_A": [[-9.22, 0.0, 6.65], [-9.22, 6.58, 6.76], [-0.0, 2.63, 6.77], [-6.91, 2.3, 8.46], [-6.92, 6.9, 8.46], [-6.9, 4.6, 10.1], [-2.32, 4.6, 10.1], [0.0, 0.0, 11.74], [0.0, 4.61, 11.74], [0.0, 6.91, 13.39], [0.0, 2.3, 13.39], [-6.91, 2.3, 15.02], [-6.91, 6.91, 15.02], [-6.91, 4.61, 16.65], [-2.3, 4.61, 16.65], [0.0, 0.0, 18.3], [0.0, 4.61, 18.3], [0.0, 6.91, 19.95], [0.0, 2.3, 19.95], [-6.91, 2.3, 21.58], [-6.91, 6.91, 21.58], [-6.91, 4.61, 23.21], [-2.3, 4.61, 23.21], [0.0, 0.0, 24.85], [0.0, 4.61, 24.85], [-9.16, 6.91, 26.51], [-9.05, 2.31, 26.52], [-6.83, 2.61, 28.35], [-6.83, 7.12, 28.13], [-6.79, 4.97, 29.94], [-2.9, 4.49, 29.57], [-0.44, 5.15, 30.89], [-4.61, 4.61, 6.65], [-4.61, 1.98, 6.76], [-4.61, 7.24, 6.77], [-2.3, 6.91, 8.46], [-2.31, 2.3, 8.46], [-2.29, 9.21, 10.1], [-6.93, 9.21, 10.1], [-4.61, 4.61, 11.74], [-4.61, 0.0, 11.74], [-4.61, 2.3, 13.39], [-4.61, 6.91, 13.39], [-2.3, 6.91, 15.02], [-2.3, 2.3, 15.02], [-2.3, 0.0, 16.65], [-6.91, 0.0, 16.65], [-4.61, 4.61, 18.3], [-4.61, 0.0, 18.3], [-4.61, 2.3, 19.95], [-4.61, 6.91, 19.95], [-2.3, 6.91, 21.58], [-2.3, 2.3, 21.58], [-2.3, 0.0, 23.21], [-6.91, 0.0, 23.21], [-4.61, 4.61, 24.85], [-4.61, 0.0, 24.85], [-4.64, 2.27, 26.51], [-4.6, 6.96, 26.45], [-2.3, 6.75, 28.08], [-2.19, 2.43, 27.95], [-1.92, 8.92, 29.85], [-7.05, 0.22, 29.9], [-4.34, 0.97, 30.42], [-4.77, 3.74, 52.86], [-6.62, 2.82, 51.52], [-5.69, 0.97, 50.15], [-3.85, 1.9, 48.76], [-4.78, 3.74, 47.38], [-2.94, 4.66, 46.01], [-2.01, 2.82, 44.63], [-3.86, 1.9, 43.26], [-4.78, 3.74, 41.88], [-6.62, 2.82, 40.51], [-5.7, 0.97, 39.13], [-3.86, 1.9, 37.76], [-4.7, 3.78, 36.41], [-6.62, 2.82, 35.25], [-5.71, 1.15, 33.73], [-4.18, 2.56, 32.39], [-4.24, 2.67, 53.8], [-5.32, 4.82, 53.79], [-1.09, 5.59, 52.86], [-2.93, 4.66, 51.52], [-2.01, 2.82, 50.15], [-0.17, 3.74, 48.76], [-1.09, 5.58, 47.38], [-8.47, 6.5, 46.01], [-7.54, 4.66, 44.63], [-0.17, 3.74, 43.26], [-1.09, 5.58, 41.88], [-2.94, 4.66, 40.51], [-2.01, 2.82, 39.13], [-0.17, 3.74, 37.76], [-1.05, 5.63, 36.35], [-2.87, 4.73, 34.94], [-2.01, 2.81, 33.64], [-9.12, 3.1, 32.35], [-0.56, 4.51, 53.8], [-1.63, 6.66, 53.79], [-2.93, 0.06, 52.86], [-4.77, 8.35, 51.52], [-3.85, 6.5, 50.15], [-2.01, 7.43, 48.76], [-2.94, 0.05, 47.38], [-1.09, 0.97, 46.01], [-0.17, 8.35, 44.63], [-2.01, 7.43, 43.26], [-2.94, 0.05, 41.88], [-4.78, 8.35, 40.51], [-3.86, 6.5, 39.13], [-2.01, 7.43, 37.76], [-3.01, -0.01, 36.37], [-4.8, 8.31, 34.84], [-3.79, 6.49, 33.32], [-1.66, 7.21, 32.0], [-2.4, 8.2, 53.8], [-3.47, 1.13, 53.79], [-8.46, 1.9, 52.86], [-1.08, 0.97, 51.52], [-0.16, 8.35, 50.15], [-7.54, 0.05, 48.76], [-8.47, 1.9, 47.38], [-6.62, 2.82, 46.01], [-5.7, 0.97, 44.63], [-7.54, 0.05, 43.26], [-8.47, 1.9, 41.88], [-1.09, 0.97, 40.51], [-0.17, 8.35, 39.13], [-7.54, 0.05, 37.76], [-8.54, 1.87, 36.43], [-1.19, 0.94, 35.03], [-0.18, 8.44, 33.55], [-7.85, 0.86, 32.45], [-7.93, 0.83, 53.8], [-9.0, 2.98, 53.79], [-6.62, 7.43, 52.86], [-8.46, 6.5, 51.52], [-7.54, 4.66, 50.15], [-5.7, 5.58, 48.76], [-6.62, 7.43, 47.38], [-4.78, 8.35, 46.01], [-3.86, 6.5, 44.63], [-5.7, 5.58, 43.26], [-6.62, 7.43, 41.88], [-8.47, 6.5, 40.51], [-7.54, 4.66, 39.13], [-5.7, 5.58, 37.76], [-6.61, 7.42, 36.32], [-8.43, 6.53, 34.9], [-7.57, 4.47, 33.74], [-5.47, 4.78, 32.39], [-6.09, 6.36, 53.8], [-7.16, 8.51, 53.79]], "largest_force_eV_per_A": 0.017}, "notes_on_the_results": {"known_limit": "Our DFT code often warns that a k-mesh, which is shifted off Γ, lacks the crystal's symmetry. For 107 bulk crystals with that warning, the HSE06 gaps were within 0.1 eV of VASP's. Its effect on the slabs is untested. ", "warnings": ["HgCdTe₂'s bare levels, and so the dipole, are those of its partly filled plane, and may be far from a real surface's. So may the line-up, where the crystals hardly bond.", "In r²SCAN's narrower gaps the two crystals' bands overlap, so charge that passes between them may make the offsets too small.", "The joined cell has rearranged, moving an atom of Hg in HgCdTe₂ by 1.4 Å, and another search could end elsewhere.", "Alone, the slab of HgCdTe₂ has rearranged, moving an atom of Hg by 1.5 Å. Its bare levels are that slab's, and the work is measured against it.", "Alone, the slab of Ge has rearranged, moving an atom of Ge by 1.2 Å, much as in the joined cell. Its bare levels are that slab's, and the work is measured against it."]}, "run_times": ["structure search with the learned potential PET-MAD and D3 (154 atoms): 352 s on 16 vCPUs (AMD EPYC).", "r²SCAN+rVV10 potentials and edges of a bulk crystal in our DFT code, 2 runs (2 to 4 atoms): 3 to 4 s each on 16 vCPUs (AMD EPYC).", "HSE06 band edges of a bulk crystal in our DFT code, 2 runs (2 to 4 atoms): 4 to 8 s each on 16 vCPUs (AMD EPYC).", "r²SCAN+rVV10 relaxation of a slab in our DFT code, 3 runs (64 to 154 atoms): 92 to 496 s each on 16 vCPUs (AMD EPYC, Intel Xeon).", "r²SCAN+rVV10 single point of a slab in our DFT code, 3 runs (64 to 154 atoms): 29 to 192 s each on 16 vCPUs (AMD EPYC, Intel Xeon)."]}